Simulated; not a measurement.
{"formula": "LiCm2IrO6", "space_group": "P2_1/c", "property": "magnetic ground state among collinear orders", "method": {"name": "r²SCAN", "program": "The DFT code, and the DFT code for spin–orbit coupling, in r²SCAN's locally collinear form", "known_error": "On compounds of Ce, Yb and the actinides in our tests, it told rightly whether a magnet has a net moment or is an antiferromagnet in 29 of 41, and gave moments to 30 of 43 that have no magnetic order."}, "notes": ["The moments are spins alone, and a site's is that within a sphere whose radius is about 0.4 of its atom's shortest bond. That holds only a third to three quarters of a 4d or 5d ion's spin.", "A label such as O1 counts that element's sites, in the structure's order.", "The values with spin–orbit coupling rest on a further run, with no atom moved and the spins started along c. All the others leave it out.", "The polarisation is averaged over about 0.1 eV.", "Nearly all the compounds of Cm from which the hull is built are copies of like elements' compounds, so a missing competing phase is likelier than usual.", "The ground state's two gaps alone don't show whether spin–orbit coupling has inverted the bands.", "Without a U, r²SCAN can turn an insulating oxide or halide with moments into a metal.", "The magnetic orders were compared without spin–orbit coupling, which is strong on Ir, and can change which is lowest.", "r²SCAN can give a metal moments that are too large, or that the real one lacks, and can choose the wrong order."], "caution": "Some of these results are doubtful; see the notes after them.", "values": {"magnetic_order": "ferrimagnetic", "kind_of_order_is_decided_in_this_method": true, "net_moment_μB_per_formula_unit": 12.0, "magnetisation_T": 1.18, "site_moments_μB": {"Cm": 6.31, "Ir": -0.74, "O1": -0.09, "O2": -0.18, "O3": -0.07}, "spin_polarisation_at_fermi_level_percent": 100, "whole_band_gap_of_the_insulating_spin_eV": 3.34, "with_spin_orbit": {"sizes_of_spin_moments_μB": {"Cm": 6.12, "Ir": 0.65, "O": {"from": 0.06, "to": 0.15}}, "net_spin_moment_μB_per_formula_unit": 11.85}, "without_it_on_the_same_k_points": {"sizes_of_spin_moments_μB": {"Cm": 6.32, "Ir": 0.75, "O": {"from": 0.07, "to": 0.18}}, "net_spin_moment_μB_per_formula_unit": 12.0}, "list_of_orders": [{"order": "the ground state's order (spins opposed in all of the Cm–Ir pairs at 3.13 Å, all at 3.26 Å, all at 3.35 Å, none of the Cm–Cm pairs at 5.05 Å and none at 5.15 Å)", "energy_meV_per_magnetic_atom": 0}, {"order": "spins opposed in all of the Cm–Ir pairs at 3.13 Å, all at 3.26 Å, none at 3.35 Å, all of the Cm–Cm pairs at 5.05 Å and none at 5.15 Å", "energy_meV_per_magnetic_atom": 8.3}, {"order": "spins opposed in 3/4 of the Cm–Ir pairs at 3.13 Å, 3/4 at 3.26 Å, 3/4 at 3.35 Å, half of the Cm–Cm pairs at 5.05 Å and half at 5.15 Å", "energy_meV_per_magnetic_atom": 16.2}, {"order": "spins opposed in all of the Cm–Ir pairs at 3.13 Å, none at 3.26 Å, none at 3.35 Å, all of the Cm–Cm pairs at 5.05 Å and all at 5.15 Å", "energy_meV_per_magnetic_atom": 32}]}, "structure": {"cell": {"a": 5.351, "b": 5.762, "c": 9.275, "beta": 123.91}, "sites": [["Li", "2a", 0, 0, 0], ["Cm", "4e", 0.2278, 0.076, 0.7459], ["Ir", "2d", 0.5, 0, 0.5], ["O", "4e", 0.1451, 0.1852, 0.4508], ["O", "4e", 0.2749, 0.7117, 0.4465], ["O", "4e", 0.3537, 0.0331, 0.2509]], "relaxed_in": "r²SCAN", "starting_structure": "a guess, made by putting other elements into another crystal's structure, with its cell estimated from like compounds, by learned potentials and a fit to DFT's volumes"}, "ground_state": {"method": "r²SCAN", "program": "The DFT code, and the DFT code for spin–orbit coupling, in r²SCAN's locally collinear form", "energy_above_hull_meV_per_atom": 0}, "notes_on_the_results": {"notes": ["By their coarse meshes of k-points, the list's energies can be several meV off.", "Spins are opposed in all of the Cm–Ir pairs at 3.13 Å and in all at 3.26 Å. The pairs that O bridges at over 140° are Cm–O–Cm at 5.05 Å (155°) and 5.15 Å (155°), all parallel.", "This is the lowest state found from 18 collinear starts. The list's distances and energies, per Cm or Ir atom, are from rougher runs with fewer k-points, on the structure relaxed from parallel spins. Some spins of a parallel start turned over by themselves, so there is no relaxed parallel state to compare with. The list leaves out further states, from +23 up.", "It is a half-metal, with its gap in the minority spin.", "The run with the coupling has a gap of 0.13 eV, and the ground state has none without it, where one under 0.05 eV counts as none. The spins' common axis was held where it started, and another may be lower in energy.", "With spin–orbit coupling, Ir's spin density can point many ways within each atom, and r²SCAN has no unique form for that. The run with it takes the locally collinear form, which follows the spin's direction at each point. The gap and Ir's spin can depend strongly on that choice, and on the code. The projected form, which is the DFT code's default and takes only the spin along one axis, tends to give narrower gaps, and the multicollinear form wider ones. None is known to be the most accurate.", "The integral of the spin density's size, whatever its direction, is 15.01 μB per formula unit with the coupling and 15.59 without it."]}}